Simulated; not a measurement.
{"material": "P2₁3 CoSi(110) on F-43m CdSe(110)", "family": "metals on semiconductors and insulators", "design": {"substrate": "CdSe F-43m", "film": "CoSi", "fit": 1}, "method": "One abrupt interface between two stoichiometric slabs in vacuum, at 0 K, with the film strained to the substrate. Indices are on the axes of each space group's standard setting. Each crystal was relaxed beforehand in r²SCAN+rVV10 in VASP. The learned potential PET-MAD ranked its faces and endings, and with D3 chose the arrangement, and but for magnetic metals and some other magnets set the film's thinning and inner displacements and each slab's far face, which DFT holds as they are. r²SCAN+rVV10 in our DFT code (PAW, 480 eV, dipole correction) relaxed up to 6 Å on each side of the interface, and the same atoms of each slab alone, for up to three pairs of endings. The values are those of the pair with the highest work of separation less the cost of its two cuts, which is the potential's less what the bare slabs gain in DFT. Band edges are those of the unstrained bulk crystals in HSE06, plus any spin–orbit shift from r²SCAN in VASP, lined up by the atoms' potentials in each slab's middle, and followed to the interface along any field there.", "check_against_measurements": {"summary": "The barriers were compared with published measurements on 249 pairs, whatever face was measured and with a pair's two barriers related by its measured gap, and were 0.45 eV off for electrons and 0.53 for holes (root mean square), with the largest misses on wide gaps. Their differences between two substrates under one metal beat predicting none, though for electrons only narrowly without the gaps of over 5 eV, but those between two metals on one substrate didn't: they were 0.44 eV off against 0.38, though 70% of those measured at 0.2 eV or more had the right sign. The works were compared with those of 62 pairs, mostly from liquid drops on ceramics or glass and then raised by 28% (the median by which the solid metals' calculated surface energies exceed their liquids' measured surface tensions), and were 0.76 J/m² too high on average, most of all on nitrides, SiC and diamond, and their differences were worse than predicting none (1.04 against 0.54 J/m²). The dipole is unchecked. Where two metals' barriers were calculated to differ by 0.65 eV or more, the measured difference was typically a third of that, so a ranking of metals is the calculation's, and may not hold in real contacts. The 25 electron barriers that were calculated at 0.6 eV or less, with 1.5 eV or more for holes, were 0.5 eV too low on average. About a fifth of the library was added after this comparison: most of its magnets, ordered alloys and semimetals, every crystal of over 24 atoms, and those with Pr, Nd or a noble gas. Eleven electron barriers with those metals, seven of them Cr's, were then 0.77 eV off, or 0.43 without Cr on BN, which was 2.2 eV too low. Three more were stopped unfinished.", "properties": {"electron barrier": {"bar": "missed, with an error in a change of substrate of 0.63 eV, against a bar of 0.40 and 1.31 for predicting no change", "least_change_taken_as_resolved": "0.65 eV"}, "hole barrier": {"bar": "missed, with an error in a change of substrate of 0.80 eV, against a bar of 0.40 and 1.71 for predicting no change", "least_change_taken_as_resolved": "0.8 eV"}}, "failed": {"a barrier's change between two metals on one substrate": "an error of 0.44 eV, against a bar of 0.40 and 0.38 for predicting no change", "work of separation": "an error in a change of 1.04 J/m², against a bar of 0.45 and 0.54 for predicting no change"}}, "known_limit": "Against measurements of liquid metals on crystals with a gap, this method's works of separation did worse than predicting no change. They are those of ideal, clean faces, and can be many times the measured ones, above all on diamond, SiC and nitrides. Our DFT code often warns that a k-mesh, which is shifted off Γ, lacks the crystal's symmetry. For 107 bulk crystals with that warning, the HSE06 gaps were within 0.1 eV of VASP's. Its effect on the slabs is untested.", "warnings": ["Nothing tests how far the two crystals would react in time, or whether this interface could be grown. Other faces, endings or oxygen contents can give very different values."], "caution": "Some of these results are doubtful; see the notes after them.", "substrate": {"formula": "CdSe", "space_group": "F-43m", "lattice_lengths_A": [6.111, 6.111, 6.111], "face": "(110)", "cells_in_the_ending": 1, "outer_planes_before_relaxing": "CdSe, CdSe at 2.2 Å", "on_the_relaxed_bare_face": "each element's outermost atom lies at a depth of 0.0 Å for Se and 0.7 Å for Cd", "hse06_gap_eV": 1.39, "r2scan_rvv10_gap_without_spin_orbit_coupling_eV": 1.01, "spin_orbit_coupling_included": true, "bare_ionisation_energy_eV": 6.18, "bare_electron_affinity_eV": 4.79}, "film": {"formula": "CoSi", "space_group": "P2_13", "lattice_lengths_A": [4.376, 4.376, 4.376], "face": "(110)", "cells_in_the_ending": 1, "outer_planes_before_relaxing": "Si, CoSi at 0.6 Å, Co₂ at 1.4 Å, CoSi at 2.1 Å", "on_the_relaxed_bare_face": "each element's outermost atom lies at a depth of 0.0 Å for Si and 0.6 Å for Co", "note": "The lattice lengths are the unstrained crystal's, and the bare levels the strained film's.", "bare_work_function_eV": 5.06}, "fit": "1 cell of CoSi(110) on 1 of CdSe(110), with [001] along [1-10], in 26.4 Å² and 54 atoms; the film is strained by −1.2% and −1.2% in the plane and +1.1% along its normal", "values": {"electron_barrier_eV": -0.34, "hole_barrier_eV": 1.73, "work_of_separation_J_per_m2": 1.11, "shortest_distance_across_A": 2.27, "interface_dipole_eV": 0.61}, "standard_errors": {"electron_barrier_eV": 0.34, "hole_barrier_eV": 0.34, "interface_dipole_eV": 0.34}, "definitions": {"electron_barrier_eV": "The substrate's conduction edge less the Fermi level.", "hole_barrier_eV": "The Fermi level less the substrate's valence edge.", "work_of_separation_J_per_m2": "The energy to part the interface into two relaxed slabs, with the film still strained.", "shortest_distance_across_A": "The shortest distance between an atom of the substrate and one of the film.", "interface_dipole_eV": "How far joining raises the film's levels against the substrate's, from where a common vacuum level puts them.", "standard_errors": "Rough allowances for tied endings, a field in a slab, charge in r²SCAN's bands or a semimetal's gap on the k-mesh. They aren't statistical, and leave out the method's own error."}, "search": ["the learned potential PET-MAD, with D3's dispersion, relaxed 32 placings, and has a work of separation of 1.22 J/m² for this one", "CdSe ends, before relaxing and in one cell of its face, in CdSe, CdSe at 2.2 Å", "CoSi ends, before relaxing and in one cell of its face, in Si, CoSi at 0.6 Å, Co₂ at 1.4 Å, CoSi at 2.1 Å", "CoSi is chiral, and the search may have laid it in either hand"], "other_endings": [], "bonding": "shortest distance across 2.27 Å (Si–Se, the film's atom first); contacts within 1.17 times their covalent radii and 0.7 Å of both atoms' shortest: Si–Se 3.8 per nm² at 2.27 Å, Co–Se 3.8 per nm² at 2.50 Å, Co–Cd 7.6 per nm² at 2.52–3.15 Å, Si–Cd 3.8 per nm² at 2.81 Å", "structure": {"cell_A": [[4.321, 0.0, 0.0], [0.0, 6.111, 0.0], [0.0, 0.0, 50.4]], "symbols": "Cd Se Cd Se Cd Se Cd Se Cd Se Cd Se Cd Se Cd Se Cd Se Cd Se Cd Se Si Co Si Co Co Co Si Si Si Co Si Co Co Co Si Si Si Co Si Co Co Co Si Si Si Co Si Co Co Co Si Si", "substrate_atoms": 22, "positions_from_the_learned_potential_A": [[0.0, 0.48, 8.34], [2.17, 1.69, 7.61], [2.17, 3.07, 9.83], [0.0, 4.6, 10.0], [0.01, 0.04, 12.16], [2.16, 1.57, 12.07], [2.16, 3.06, 14.27], [0.0, 4.58, 14.27], [0.0, 0.0, 16.43], [2.16, 1.53, 16.43], [2.16, 3.06, 18.59], [0.0, 4.58, 18.59], [0.0, 0.0, 20.75], [2.16, 1.53, 20.75], [2.16, 3.06, 22.91], [0.0, 4.58, 22.91], [4.3, 6.11, 25.04], [2.14, 1.51, 25.06], [2.21, 3.1, 27.11], [0.09, 4.64, 27.26], [3.29, 5.0, 29.62], [3.12, 1.63, 29.2], [3.97, 0.12, 42.79], [1.83, 5.7, 42.21], [3.07, 3.84, 42.25], [0.87, 3.36, 41.57], [3.07, 1.74, 41.38], [3.96, 5.48, 40.64], [0.95, 1.23, 40.86], [1.76, 4.83, 40.12], [3.92, 3.27, 39.76], [1.8, 2.65, 39.15], [3.1, 0.83, 39.18], [0.89, 0.25, 38.5], [3.06, 4.82, 38.25], [3.96, 2.41, 37.61], [0.95, 4.25, 37.61], [1.76, 1.77, 37.04], [3.92, 0.24, 36.65], [1.81, 5.71, 36.07], [3.11, 3.87, 36.06], [0.9, 3.3, 35.41], [3.05, 1.77, 35.16], [3.96, 5.47, 34.53], [0.95, 1.19, 34.51], [1.75, 4.85, 33.93], [3.93, 3.28, 33.54], [1.81, 2.66, 32.98], [3.11, 0.8, 32.87], [0.89, 0.25, 32.35], [3.06, 4.79, 32.13], [3.99, 2.46, 31.38], [0.99, 4.3, 31.41], [1.67, 1.72, 30.93]], "relaxed_positions_A": [[0.0, 0.48, 8.34], [2.17, 1.69, 7.61], [2.17, 3.07, 9.83], [0.0, 4.6, 10.0], [0.01, 0.04, 12.16], [2.16, 1.57, 12.07], [2.16, 3.06, 14.27], [0.0, 4.58, 14.27], [0.0, 0.0, 16.43], [2.16, 1.53, 16.43], [2.16, 3.06, 18.59], [0.0, 4.58, 18.59], [0.0, 0.0, 20.75], [2.16, 1.53, 20.75], [2.16, 3.06, 22.91], [0.0, 4.58, 22.91], [4.28, 6.11, 25.06], [2.13, 1.5, 25.03], [2.18, 3.09, 27.11], [0.06, 4.63, 27.23], [3.25, 5.0, 29.64], [3.11, 1.64, 29.19], [3.99, 0.11, 42.84], [1.85, 5.69, 42.26], [3.1, 3.83, 42.3], [0.9, 3.35, 41.62], [3.1, 1.74, 41.43], [3.99, 5.47, 40.69], [0.98, 1.23, 40.92], [1.78, 4.82, 40.17], [3.94, 3.26, 39.81], [1.83, 2.64, 39.2], [3.13, 0.82, 39.23], [0.91, 0.24, 38.55], [3.08, 4.81, 38.3], [3.99, 2.41, 37.66], [0.97, 4.25, 37.66], [1.78, 1.76, 37.09], [3.94, 0.23, 36.7], [1.82, 5.71, 36.1], [3.13, 3.86, 36.1], [0.92, 3.29, 35.46], [3.08, 1.75, 35.18], [3.98, 5.47, 34.55], [0.97, 1.19, 34.54], [1.77, 4.84, 33.97], [3.94, 3.28, 33.57], [1.82, 2.66, 32.99], [3.13, 0.79, 32.9], [0.91, 0.24, 32.35], [3.05, 4.78, 32.15], [3.98, 2.47, 31.38], [0.98, 4.3, 31.44], [1.66, 1.75, 30.94]], "largest_force_eV_per_A": 0.011}, "notes_on_the_results": {"warnings": ["The Fermi level has reached r²SCAN's own conduction band, whose carriers hold it back, so the barriers are less sure. The edges are read just behind the relaxed atoms.", "A negative barrier's size isn't reliable, since the edges were corrected after the charge had settled, and the k-mesh misses the band's extremum. It means that there is little or no barrier, and that the other is about the gap.", "The joined cell has rearranged, moving an atom of Cd in CdSe by 1.6 Å, and another search could end elsewhere."]}, "run_times": ["structure search with the learned potential PET-MAD and D3 (54 atoms): 124 s on 16 vCPUs (AMD EPYC).", "r²SCAN+rVV10 potentials and edges of a bulk crystal in our DFT code (2 atoms): 6 s on 16 vCPUs (Intel Xeon).", "HSE06 band edges of a bulk crystal in our DFT code (2 atoms): 11 s on 16 vCPUs (Intel Xeon).", "r²SCAN+rVV10 relaxation of a slab in our DFT code, 3 runs (22 to 54 atoms): 31 to 176 s each on 16 vCPUs (AMD EPYC).", "r²SCAN+rVV10 single point of a slab in our DFT code, 3 runs (22 to 54 atoms): 26 to 146 s each on 16 vCPUs (AMD EPYC, Intel Xeon)."]}